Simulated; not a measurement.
{"film": "amorphous In–Ga–Zn oxide (In:Ga:Zn = 1:2:1)", "defect": "one added O", "series": "Added O atoms in amorphous In–Ga–Zn oxide (In:Ga:Zn = 1:2:1), from site to site", "method": "Plane-wave PAW DFT in our DFT code, at the one k-point (¼, ¼, ¼) and at the film's own fixed lattice. r²SCAN found the structures, with the middle of a smooth cutoff at 330 eV in the searches and then at 540 eV. HSE06, DD-PBE0 and HISS are single points at those structures, at 510 eV. DD-PBE0 has 1/ε∞ = 0.287 of exact exchange, by the film's calculated ε∞, and HISS is a double range-separated hybrid. An even number of electrons was relaxed without spin, and then tested for a lower magnetic state in r²SCAN, but in the hybrids only at a peroxide's saddles with a narrow gap. \"HSE06, relaxed\" is no single point, but has each structure converged again in HSE06. At each charge DFT relaxed starting structures about the site. Where a first round of those gave a form of the wanted sort, with an even number of electrons, a learned potential proposed more. The lowest form of that sort was taken, which needn't be the lowest in the cell. Where hops were searched, it then settled, step by step, into any lower minimum that it reaches with its charge kept, either over less than 0.2 eV or, if that minimum is no hop away, by a way no higher than its lowest hop. The film wasn't annealed about it. At −2 the added O is an oxide ion like the rest, and is taken to be the one that is left over when all O are matched to the perfect film's sites by the least movement. At 0 two O are bonded, as a peroxide. The first starts lay within about 3.5 Å of the chosen O, and were followed wherever they relaxed to. The charge −1, which has one hole within 4.2 Å of the added O, was searched from their forms. A single hole counts as trapped if two atoms have at least 0.45 of its spin in r²SCAN, by Hirshfeld's moments. r²SCAN tends to spread a hole, and to distort the film too little about it. It may find none where a hybrid would, and the hybrids' single points may bind one too weakly. That, or a missed form, would make the correlation energy U too low. So a hole was also relaxed in HSE06 directly, with the metals pushed back from one O near the defect, and the spin set there. It began from r²SCAN's lowest minimum, or from the form with no hole, and r²SCAN's starts may include its result. In \"HSE06, relaxed\", levels and comparisons between sites take the lower of the two forms, unless that hole went over 4.2 Å away. Where it's over 0.1 eV the lower, those comparisons leave out the other methods' values that involve this charge, as a film's means always do. They leave out those values in every method where HSE06's hole didn't stay at the defect, and r²SCAN's lies over 0.2 eV above one that spread or went elsewhere. A hop moves the defect by over 1.5 Å, or changes which anions are bonded to each other. It keeps its charge all the way, and in r²SCAN has a barrier back of at least 0.15 eV. Ways on which the charge leaves for a band weren't aimed at, and don't count. An oxide ion often moves by pushing on the next, so any O within 3 Å of it may make that move. But where the spare's own place moves no more than 1.5 Å, it's called a rearrangement, and isn't ranked among the ion's hops. A peroxide's paths were searched without spin, so a lower one on which its two holes part would be missed. A hop's barrier is r²SCAN's highest saddle over the start, with no zero-point energy or correction for images. Where it has several, those within 0.1 eV of that one were tested too, and some lower ones, as where its prefactor is large. So was every saddle at which a peroxide's bond is over 1.6 Å long, or shared with a third O, as the hybrids raise those. Its rate adds the waiting time over any of them that lengthens the wait by a quarter or more in some method. An untested one may still be the slowest. A rate is along that one way, and counts no time in any minimum but the start. A hop's end may fall further. A single hop may be undone, so these aren't the activation energies of diffusion. Climbing-image nudged elastic bands (NEBs) ran towards the likeliest neighbouring minima. A saddle was sought at each hump, and any that converged was relaxed down both sides, until saddles, or NEBs with no hump, joined the two ends, or a few rounds had run. The lowest hops found are given, with each sort of end in turn. Rates are from harmonic transition-state theory with quantum modes and no thermal expansion, times Skodje and Truhlar's tunnelling factor for a parabolic barrier. A prefactor is one saddle's rate divided by exp(−barrier/kT), so it includes the zero-point energy, which the barrier leaves out. Every method's rate has r²SCAN's prefactor, in which any other mode within 15 cm⁻¹ of zero counts as 15. The modes are the whole cell's, at the lower cutoff. Structures and charges are r²SCAN's. A way that was still unjoined after a few rounds of NEBs was dropped, unless those put it under every joined hop, in which case more were run. In, Ga and Zn count as bonded to O, F or N within 2.65, 2.35 and 2.5 Å, and to Cl within 0.35 more. Two anions are bonded within 2.1 Å, or 2.3 with Cl. A metal's count of O leaves out an added O₂. Its bond to O is broken or made if it passes that length by 0.15 Å on both sides.", "film's_making": "The film is modelled by 8 cubic, periodic and stoichiometric cells of 171 atoms, with no surface and no hydrogen of their own. A learned potential cooled each from a melt, at 10 K/ps from 1,900 to 700 K, at no pressure. r²SCAN relaxed the cells to zero pressure, though a cube keeps a shear stress of about 1 GPa, and aged them: it put a vacancy (neutral, and +2) or a proton at each O, or a hydride beside each metal atom, relaxed, undid that and relaxed again, and kept any form that was over 0.04 eV lower with no O–O or metal–metal bond. A wider search can still find lower ones. A sputtered or ALD film isn't made so, and its structure may differ.", "known_errors": "At 14 sites of seven such defects in two compositions, r²SCAN's search was repeated with about twice the starts and paths. Two, of F and Cl in an O's place, found lower starts and hadn't ended. Of the others' 14 lowest barriers, eight stayed within 0.05 eV, and six fell, by 3 to 23%, so a lower hop is often missed. Converged again in cells four times as large, in r²SCAN at the lower cutoff, 13 barriers moved by 0.06 eV (root mean square; 4% of their mean), and one of them by about 20%. Another, which moves 26 atoms, didn't converge there. At the same structures, 94 r²SCAN barriers, none of them O₂'s, differed in VASP by 0.05 eV (root mean square; 4% of their mean), and the oxide ion's by 9%. Against the RPA at the same structures, 131 barriers of F, Cl, N₂ and the oxide ion differed by 8% in r²SCAN, 4% in HSE06, 5% in DD-PBE0 and 14% in HISS (root mean squares, over their mean of 1.3 eV). But 31 of a peroxide were on average 5% under the RPA's in r²SCAN, and 28% over it in HSE06, 33% in DD-PBE0 and 55% in HISS. These defects' prefactors weren't tested, and nor was the harmonic approximation.", "lab_check": "We know of no measured barrier or rate that is surely this defect's, so these values are unchecked.", "cell": {"atoms": "In18 Ga36 Zn18 O99", "side_Å": 12.88, "film's_density_g/cm³": 5.66}, "site": "cell 2, site 98, an O that was chosen at random, apart from its cell's others", "charges": [{"charge": "−2", "start": {"it_is": "an oxide ion", "its_anions": [{"atom": "O", "its_metals_(and_how_many_O_each_has)": "Ga at 1.87 Å (5 O), Zn at 1.90 Å (4 O), In at 2.06 Å (5 O)", "Bader_charge_e": -1.26}]}, "other_charges'_lowest_forms,_with_electrons_at_the_conduction_edge": {"0": {"away_Å": 4.9, "over_this_start,_with_that_move_but_no_barrier_eV": {"r²SCAN": 1.87, "HSE06": 2.23, "DD-PBE0": 3.15, "HISS": 3.25, "HSE06, relaxed": 2.3}}, "−1": {"away_Å": 4.6, "over_this_start,_with_that_move_but_no_barrier_eV": {"r²SCAN": 1.19, "HSE06": 1.61, "DD-PBE0": 2.05, "HISS": 2.06, "HSE06, relaxed": 1.65}}}, "search": "22 relaxations at neighbouring places, 34 NEBs and 36 saddles, some of which may be the same", "hops": [{"hop": "the spare oxide ion moves on", "the_spare's_place_moves,_whichever_O_takes_it,_by_Å": 6.09, "saddles_on_the_way": 3, "film's_change": {"furthest_move": "O by 2.16 Å", "move_over_0.5_Å": "11 O, 3 Ga, 2 In and 1 Zn", "bonds_broken": "4 In–O, 6 Ga–O and 2 Zn–O", "bonds_made": "1 In–O, 4 Ga–O and 3 Zn–O"}, "saddle": {"its_unstable_mode_moves_most": "Ga", "moving_O's_metals": "Zn at 1.95 Å (4 O), In at 2.14 Å (5 O), In at 2.22 Å (6 O)", "atoms_within_3.5_Å_of_the_moving_O_xyz": "O 0.00 0.00 0.00; Zn -0.12 -0.53 -1.87; In 0.65 -1.70 1.12; In -1.99 -0.02 0.98; Ga 1.33 2.01 0.19; O -0.67 -0.74 2.50; O 2.70 0.86 -0.07; O 1.77 -2.12 -0.70; O -2.70 0.52 -0.98; O 1.73 0.01 -2.49; O -0.10 3.02 -0.27; O -2.49 -1.97 -0.01; Ga 2.94 -0.68 -1.17; O -2.11 1.93 1.76", "imaginary_wavenumber_cm⁻¹": 119}, "end": {"it_is": "an oxide ion", "its_anions": [{"atom": "O", "its_metals_(and_how_many_O_each_has)": "Ga at 1.86 Å (4 O), Ga at 1.95 Å (5 O), In at 2.14 Å (5 O)", "Bader_charge_e": -1.32}]}, "end_over_the_start_eV": {"r²SCAN": 0.54, "HSE06": 0.57, "DD-PBE0": 0.57, "HISS": 0.48, "HSE06, relaxed": 0.58}, "barrier_eV": {"r²SCAN": 0.77, "HSE06": 0.91, "DD-PBE0": 0.95, "HISS": 1.1, "HSE06, relaxed": 0.93}, "barrier's_range_across_methods": {"eV": 0.32, "percent_of_their_mean": 35}, "zero-point_change_eV": -0.06, "other_saddles_that_slow_it": [{"over_r²SCAN's_highest_eV": {"r²SCAN": -0.05, "HSE06": -0.14, "DD-PBE0": -0.17, "HISS": -0.26}, "imaginary_wavenumber_cm⁻¹": 114, "zero-point_change_eV": -0.03, "prefactor_THz": {"100 °C": 15.0, "250 °C": 14.0, "400 °C": 14.0}}], "rates": {"100 °C": {"prefactor_THz": 68.0, "log10_of_the_rate_per_second": {"r²SCAN": 3.1, "HSE06": 1.5, "DD-PBE0": 1.0, "HISS": -1.0, "HSE06, relaxed": 1.3}, "range_in_decades": 4.1}, "250 °C": {"prefactor_THz": 56.0, "log10_of_the_rate_per_second": {"r²SCAN": 6.0, "HSE06": 4.9, "DD-PBE0": 4.6, "HISS": 3.2, "HSE06, relaxed": 4.8}, "range_in_decades": 2.8}, "400 °C": {"prefactor_THz": 51.0, "log10_of_the_rate_per_second": {"r²SCAN": 7.5, "HSE06": 6.8, "DD-PBE0": 6.5, "HISS": 5.5, "HSE06, relaxed": 6.7}, "range_in_decades": 2.0}}, "notes": ["Its rates count the other saddle given too, while the barrier and the prefactor beside them are those of r²SCAN's highest alone. A height over it is from single points at both saddles, as the search left them, with spin tested only at a narrow gap. Relaxed HSE06 takes HSE06's.", "Much of the cell rearranges on the way, so its barrier and prefactor may depend strongly on the cell's size."]}, {"hop": "the spare oxide ion moves on", "the_spare's_place_moves,_whichever_O_takes_it,_by_Å": 6.38, "saddles_on_the_way": 1, "film's_change": {"furthest_move": "O by 1.76 Å", "move_over_0.5_Å": "4 O, 1 Ga, 1 Zn and 1 In", "bonds_broken": "1 In–O and 2 Ga–O", "bonds_made": "1 In–O, 2 Ga–O and 2 Zn–O"}, "saddle": {"its_unstable_mode_moves_most": "O", "moving_O's_metals": "Ga at 1.82 Å (5 O), Zn at 1.84 Å (4 O)", "atoms_within_3.5_Å_of_the_moving_O_xyz": "O 0.00 0.00 0.00; Ga 0.28 1.74 0.47; Zn -1.27 -1.32 -0.07; O 0.76 2.37 -1.32; O -1.03 1.92 1.89; O -2.86 -0.09 -0.43; Ga 1.59 -1.92 1.57; O 1.93 1.79 1.33; O 2.78 -0.98 0.47; O -0.80 -2.16 -1.96; Ga -2.37 1.26 -1.62; O 0.36 -1.40 2.81; O -1.14 0.67 -2.88; Ga 0.63 1.34 -2.80; Zn -2.68 1.01 1.38; Ga 3.26 0.86 0.47", "imaginary_wavenumber_cm⁻¹": 70}, "end": {"it_is": "an oxide ion", "its_anions": [{"atom": "O", "its_metals_(and_how_many_O_each_has)": "Ga at 1.83 Å (4 O), Zn at 1.96 Å (5 O), Ga at 1.99 Å (5 O)", "Bader_charge_e": -1.3}]}, "end_over_the_start_eV": {"r²SCAN": 0.77, "HSE06": 0.9, "DD-PBE0": 0.96, "HISS": 1.19, "HSE06, relaxed": 0.91}, "barrier_eV": {"r²SCAN": 1.04, "HSE06": 1.15, "DD-PBE0": 1.19, "HISS": 1.36, "HSE06, relaxed": 1.16}, "barrier's_range_across_methods": {"eV": 0.32, "percent_of_their_mean": 27}, "zero-point_change_eV": -0.07, "rates": {"100 °C": {"prefactor_THz": 85.0, "log10_of_the_rate_per_second": {"r²SCAN": -0.1, "HSE06": -1.6, "DD-PBE0": -2.2, "HISS": -4.4, "HSE06, relaxed": -1.7}, "range_in_decades": 4.4}, "250 °C": {"prefactor_THz": 67.0, "log10_of_the_rate_per_second": {"r²SCAN": 3.8, "HSE06": 2.8, "DD-PBE0": 2.3, "HISS": 0.7, "HSE06, relaxed": 2.7}, "range_in_decades": 3.1}, "400 °C": {"prefactor_THz": 60.0, "log10_of_the_rate_per_second": {"r²SCAN": 6.0, "HSE06": 5.2, "DD-PBE0": 4.8, "HISS": 3.6, "HSE06, relaxed": 5.1}, "range_in_decades": 2.4}}}], "barriers_of_the_other_hops_that_were_found,_in_r²SCAN_at_the_lower_cutoff_eV": [1.05, 1.06, 1.08, 1.27, 1.69]}, {"charge": "0", "start": {"it_is": "a peroxide ion", "bonds": ["O–O at 1.472 Å"], "its_anions": [{"atom": "O", "its_metals_(and_how_many_O_each_has)": "Zn at 2.04 Å (4 O), Zn at 2.04 Å (5 O), Zn at 2.05 Å (4 O)", "Bader_charge_e": -0.72}, {"atom": "O", "its_metals_(and_how_many_O_each_has)": "Ga at 2.01 Å (5 O), In at 2.20 Å (5 O)", "Bader_charge_e": -0.68}]}, "other_charges'_lowest_forms,_with_electrons_at_the_conduction_edge": {"−1": {"away_Å": 1.4, "over_this_start,_with_that_move_but_no_barrier_eV": {"r²SCAN": -0.68, "HSE06": -0.62, "DD-PBE0": -1.11, "HISS": -1.2, "HSE06, relaxed": -0.64}}, "−2": {"away_Å": 4.9, "over_this_start,_with_that_move_but_no_barrier_eV": {"r²SCAN": -1.87, "HSE06": -2.23, "DD-PBE0": -3.15, "HISS": -3.25, "HSE06, relaxed": -2.3}}}, "search": "36 relaxations at neighbouring places, 25 NEBs and 24 saddles, some of which may be the same", "hops": [{"hop": "the O–O bond passes to another pair of O", "saddles_on_the_way": 1, "film's_change": {"furthest_move": "O by 2.08 Å", "move_over_0.5_Å": "3 O and 2 Zn", "bonds_broken": "1 Ga–O and 3 Zn–O", "bonds_made": "1 Ga–O and 4 Zn–O"}, "saddle": {"its_unstable_mode_moves_most": "O", "bonds": ["O–O at 2.076 Å", "O–O at 1.911 Å"], "its_anions": [{"atom": "O", "its_metals_(and_how_many_O_each_has)": "Zn at 1.92 Å (6 O), Zn at 1.96 Å (5 O), Zn at 2.48 Å (5 O), In at 2.60 Å (6 O)", "Bader_charge_e": -0.69}, {"atom": "O", "its_metals_(and_how_many_O_each_has)": "Ga at 1.82 Å (4 O), In at 2.03 Å (6 O)", "Bader_charge_e": -1.1}, {"atom": "O", "its_metals_(and_how_many_O_each_has)": "Zn at 2.01 Å (5 O), Zn at 2.07 Å (5 O), In at 2.33 Å (5 O), Zn at 2.36 Å (6 O)", "Bader_charge_e": -1.0}], "moving_O's_metals": "Zn at 1.92 Å (6 O), Zn at 1.96 Å (5 O), Zn at 2.48 Å (5 O), In at 2.60 Å (6 O)", "atoms_within_3.5_Å_of_the_moving_O_xyz": "O 0.00 0.00 0.00; O 0.92 -1.39 0.93; Zn -1.41 -1.14 0.65; Zn 1.55 0.57 1.06; O -0.75 1.60 -1.09; Zn 0.92 -2.09 -0.95; In 0.74 0.95 -2.31; O 2.28 1.20 -0.67; O -0.95 -2.47 -0.89; O -2.97 0.06 0.27; O 0.69 -1.14 -2.72; O 0.97 1.39 2.67; O -1.12 -1.55 2.65", "imaginary_wavenumber_cm⁻¹": 289}, "end": {"it_is": "a peroxide ion", "bonds": ["O–O at 1.482 Å"], "its_anions": [{"atom": "O", "its_metals_(and_how_many_O_each_has)": "Ga at 1.89 Å (4 O), In at 2.19 Å (5 O)", "Bader_charge_e": -0.75}, {"atom": "O", "its_metals_(and_how_many_O_each_has)": "Zn at 2.02 Å (5 O), Zn at 2.05 Å (5 O)", "Bader_charge_e": -0.65}]}, "end_over_the_start_eV": {"r²SCAN": 0.28, "HSE06": 0.23, "DD-PBE0": 0.24, "HISS": 0.23, "HSE06, relaxed": 0.25}, "barrier_eV": {"r²SCAN": 1.43, "HSE06": 1.82, "DD-PBE0": 1.9, "HISS": 2.14, "HSE06, relaxed": 1.84}, "barrier's_range_across_methods": {"eV": 0.71, "percent_of_their_mean": 39}, "zero-point_change_eV": -0.04, "rates": {"100 °C": {"prefactor_THz": 6.6, "log10_of_the_rate_per_second": {"r²SCAN": -6.5, "HSE06": -11.8, "DD-PBE0": -12.8, "HISS": -16.0, "HSE06, relaxed": -12.0}, "range_in_decades": 9.5}, "250 °C": {"prefactor_THz": 5.5, "log10_of_the_rate_per_second": {"r²SCAN": -1.0, "HSE06": -4.8, "DD-PBE0": -5.5, "HISS": -7.8, "HSE06, relaxed": -5.0}, "range_in_decades": 6.8}, "400 °C": {"prefactor_THz": 5.1, "log10_of_the_rate_per_second": {"r²SCAN": 2.0, "HSE06": -0.9, "DD-PBE0": -1.5, "HISS": -3.3, "HSE06, relaxed": -1.1}, "range_in_decades": 5.3}}}], "barriers_of_the_other_hops_that_were_found,_in_r²SCAN_at_the_lower_cutoff_eV": [1.48, 1.87, 2.1], "notes": ["In r²SCAN, HSE06, DD-PBE0, HISS and relaxed HSE06, another charge's lowest form lies under the top of every hop that was found, so it may sooner change its charge in a film that has free electrons. Doing so in place may take more."]}], "note_on_the_runs": "A run of rough relaxations has up to four, with the time of all and the steps of the longest.", "run_times": ["rough r²SCAN relaxations of a search, in our DFT code, 15 runs (172 atoms): 416 to 970 s each on 4 vCPUs (AMD EPYC, Intel Xeon).", "rough r²SCAN bands, with their saddles and descents, in our DFT code, 59 runs (172 atoms): 289 to 6,483 s each on 4 vCPUs (AMD EPYC, AMD EPYC 9755, Intel Xeon).", "r²SCAN saddle search and single point, in our DFT code, 3 runs (172 atoms): 257 to 439 s each on 8 vCPUs (AMD EPYC 9755).", "single points in HSE06, DD-PBE0, HISS, with the search for lower states, in our DFT code, 6 runs (172 atoms): 38 to 60 s each on one H100.", "HSE06 saddle search and single point, in our DFT code, 3 runs (172 atoms): 30 to 38 s each on one H100.", "r²SCAN relaxation and single point, in our DFT code, 3 runs (172 atoms): 197 to 248 s each on 8 vCPUs (AMD EPYC, AMD EPYC 9755).", "HSE06 relaxation and single point, in our DFT code, 3 runs (172 atoms): 23 to 29 s each on one H100.", "the whole cell's rough r²SCAN force constants, by finite differences, in our DFT code, 7 runs (172 atoms): 175 to 207 s each on one H100.", "single points in r²SCAN, HSE06, DD-PBE0, HISS, with the search for lower states, in our DFT code, 3 runs (172 atoms): 39 to 46 s each on one H100."]}